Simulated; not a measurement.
{"material": "amorphous Si₇₃Ta₁₄Al₁₃ oxynitride with 27% N", "family": "silicate, aluminate and oxynitride glasses", "design": {"Al": 13, "Mg": 0, "Sr": 0, "La": 0, "Y": 0, "Sc": 0, "Ta": 14, "Ti": 0, "nitrogen": 27}, "nominal_atomic_percent": {"Si": 26.39, "Ta": 5.06, "Al": 4.7, "O": 46.61, "N": 17.24}, "method": "One small cell of this glass, which a learned potential quenched from the melt. r²SCAN in the DFT code relaxed the atoms without spin, in a cell whose volume the potential had set, and HSE06 was run on the result. A gap lies between a cell's highest filled and lowest empty levels at Γ, so tail and defect states count. The formation energy is from the elements' crystals and O₂ and N₂ molecules, with no correction. The quench is many orders of magnitude faster than any real melt's, and the glass has no hydrogen or pores, so a deposited film may be denser or lighter. This composition may crystallise, unmix or lose nitrogen when it is really melted.", "check_against_measurements": "None of these values has been checked against measurements.", "atoms_in_the_cell": {"Al": 4, "N": 14, "O": 37, "Si": 21, "Ta": 4}, "shows_crystalline_order": false, "formation_energy_ev_per_atom": -2.307, "r2scan_gap_ev": 2.379, "hse06_gap_ev": 3.399, "relaxation": {"converged": true, "steps": 7, "energy_change_ev": -0.186, "largest_force_left_ev_per_angstrom": 0.028}, "structure_from_the_learned_potential": {"cubic_cell_side_angstrom": 10.274, "positions_angstrom": {"Al": [[6.598, 1.392, 8.354], [3.567, 7.599, 4.145], [3.772, 4.551, 0.045], [6.119, 2.724, 5.625]], "N": [[1.063, 8.689, 9.801], [4.041, 4.417, 1.869], [4.587, 6.526, 5.149], [6.892, 3.353, 1.59], [5.332, 0.52, 9.329], [3.441, 9.394, 4.453], [2.095, 9.842, 7.533], [9.432, 3.652, 0.275], [8.886, 5.512, 2.314], [4.726, 3.108, 9.714], [2.544, 1.2, 9.882], [8.584, 8.581, 6.471], [4.652, 5.473, 8.744], [2.836, 4.102, 4.369]], "O": [[7.315, 0.756, 6.927], [2.512, 2.341, 6.552], [7.58, 0.284, 1.476], [5.867, 3.254, 3.736], [7.196, 5.56, 4.416], [5.123, 1.318, 5.207], [8.438, 10.112, 4.585], [5.813, 8.716, 0.707], [6.022, 9.194, 5.5], [2.276, 4.807, 9.441], [1.895, 1.494, 4.212], [6.543, 8.513, 8.436], [5.365, 4.429, 5.88], [4.55, 1.747, 1.582], [6.028, 2.878, 7.518], [7.994, 3.012, 5.436], [2.704, 6.525, 3.116], [7.139, 4.573, 9.099], [6.99, 6.464, 6.885], [9.168, 3.833, 7.676], [9.022, 2.655, 2.896], [5.633, 9.931, 3.077], [0.259, 6.083, 0.125], [10.142, 1.575, 7.142], [7.903, 2.083, 9.382], [3.856, 8.57, 9.283], [7.305, 7.966, 2.609], [1.239, 4.542, 2.062], [8.893, 7.431, 8.879], [0.738, 9.451, 4.901], [10.057, 0.957, 0.698], [2.279, 7.063, 7.987], [9.492, 7.632, 3.943], [0.341, 3.374, 5.375], [2.837, 4.981, 6.75], [9.427, 8.038, 1.251], [1.729, 9.926, 2.44]], "Si": [[5.235, 3.16, 2.151], [3.807, 5.004, 5.479], [9.493, 8.876, 4.985], [8.761, 7.233, 2.538], [2.364, 8.551, 8.591], [9.403, 2.885, 6.364], [6.149, 5.958, 5.587], [10.026, 7.565, 10.069], [8.491, 3.669, 9.149], [5.389, 9.102, 9.458], [10.144, 4.915, 1.191], [7.481, 9.811, 5.917], [7.77, 7.683, 7.704], [5.008, 10.123, 4.572], [3.019, 5.628, 8.234], [1.958, 10.149, 4.07], [4.282, 1.574, 10.196], [6.622, 9.313, 1.976], [2.672, 4.909, 2.808], [1.878, 2.853, 5.099], [5.631, 4.081, 8.666]], "Ta": [[1.336, 0.035, 0.65], [7.771, 4.073, 3.252], [1.675, 1.271, 7.861], [8.389, 2.008, 1.187]]}}, "structure_relaxed_by_dft": {"cubic_cell_side_angstrom": 10.274, "positions_angstrom": {"Al": [[6.586, 1.406, 8.356], [3.552, 7.592, 4.143], [3.801, 4.536, 0.027], [6.114, 2.73, 5.61]], "N": [[1.086, 8.696, 9.805], [4.025, 4.409, 1.862], [4.574, 6.514, 5.134], [6.899, 3.334, 1.624], [5.338, 0.517, 9.326], [3.426, 9.379, 4.48], [2.104, 9.838, 7.511], [9.446, 3.663, 0.259], [8.887, 5.535, 2.3], [4.775, 3.105, 9.727], [2.556, 1.15, 9.914], [8.557, 8.574, 6.448], [4.645, 5.477, 8.74], [2.84, 4.1, 4.373]], "O": [[7.328, 0.749, 6.944], [2.514, 2.335, 6.568], [7.532, 0.336, 1.512], [5.866, 3.262, 3.745], [7.169, 5.556, 4.405], [5.107, 1.325, 5.209], [8.421, 10.126, 4.599], [5.792, 8.729, 0.709], [6.01, 9.209, 5.516], [2.297, 4.777, 9.432], [1.897, 1.485, 4.218], [6.565, 8.519, 8.436], [5.346, 4.431, 5.901], [4.563, 1.732, 1.603], [6.051, 2.887, 7.503], [8.01, 2.967, 5.4], [2.674, 6.528, 3.115], [7.151, 4.581, 9.126], [6.98, 6.465, 6.881], [9.147, 3.811, 7.651], [9.089, 2.721, 2.821], [5.593, 9.921, 3.09], [0.279, 6.104, 0.149], [10.184, 1.562, 7.14], [7.895, 2.093, 9.392], [3.87, 8.573, 9.26], [7.296, 8.008, 2.618], [1.234, 4.545, 2.065], [8.915, 7.4, 8.861], [0.719, 9.457, 4.922], [10.045, 0.912, 0.661], [2.279, 7.057, 7.987], [9.501, 7.675, 3.897], [0.346, 3.353, 5.365], [2.827, 4.973, 6.759], [9.386, 8.074, 1.215], [1.73, 9.883, 2.47]], "Si": [[5.22, 3.162, 2.17], [3.799, 5.003, 5.489], [9.47, 8.887, 4.972], [8.742, 7.265, 2.513], [2.381, 8.545, 8.588], [9.415, 2.853, 6.356], [6.143, 5.942, 5.587], [10.027, 7.574, 10.067], [8.494, 3.67, 9.137], [5.401, 9.103, 9.452], [10.15, 4.922, 1.189], [7.469, 9.813, 5.923], [7.782, 7.675, 7.699], [4.989, 10.122, 4.592], [3.02, 5.617, 8.241], [1.947, 10.141, 4.093], [4.311, 1.577, 10.214], [6.596, 9.34, 1.978], [2.668, 4.906, 2.804], [1.89, 2.846, 5.11], [5.643, 4.102, 8.65]], "Ta": [[1.339, 0.023, 0.689], [7.793, 4.071, 3.249], [1.694, 1.263, 7.886], [8.393, 2.036, 1.167]]}}, "run_times": ["a learned potential's quench at 7 K/ps in LAMMPS, 4 melts to a run, 4 runs (399 to 401 atoms): 4,406 to 8,257 s each on 4 vCPUs (AMD EPYC).", "a learned potential's quench of 6 small cells in LAMMPS (80 atoms): 295 s on 4 vCPUs (AMD EPYC).", "r²SCAN relaxation, 6 runs (78 to 83 atoms): 32 to 97 s each on 16 vCPUs (AMD EPYC, Intel Xeon).", "r²SCAN single point, 6 runs (78 to 83 atoms): 8 to 13 s each on 16 vCPUs (AMD EPYC).", "HSE06 single point, 6 runs (78 to 83 atoms): 14 to 29 s each on 16 vCPUs (AMD EPYC)."]}